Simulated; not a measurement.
{"series": "Diffusion of Te along the Σ3 (111)[1-10] symmetric tilt boundary of metals", "what_changes": "the host", "about": "These values are gathered from the members' own records, and the series may have further members that aren't given here. A pair of members is compared in the methods that have both. The methods disagree on it if two put it in opposite orders, each by more than any stated margin, and it's otherwise too close to tell if one is within that margin. Signs are counted likewise. A percentage is null where the mean size is within the margin. Agreement between methods doesn't show that they're right.", "quantities": [{"quantity": "activation energy in the easiest direction, in eV", "methods_and_checks": ["r²SCAN forms and saddles in the DFT code, from a learned potential's search, with the other methods as single points on those structures, scaled to their own lattices. They're at 0 K, with one defect in a small periodic cell. Each activation energy counts from the lowest state in its own cell, so a boundary that binds the mover can have a higher one than the crystal and still carry more. H, B, C, N and O were made to travel only as interstitials. This sort missed its lab check, of activation energies in metals. Differences between guests in one metal were off by 0.41 eV, or 148% of their measured size. Differences between metals' self-diffusion were off by 0.50 eV, or 54% of their measured size. Most guests' measurements are of the triple product, which includes segregation, and were compared with the route's top over the guest in the perfect crystal. The median of three of our higher-energy boundaries stood for a polycrystal. Each was taken in its easiest direction, though a real polycrystal needs the harder ones too."], "members": [{"member": "Cu (fcc)", "r²SCAN": 1.49, "PBEsol": 1.61, "RPBE": 1.29}, {"member": "Mo (bcc)", "r²SCAN": 2.15, "PBEsol": 1.85, "RPBE": 1.85}], "agreement": {"margin": 0.05, "all methods": {"on_each_member's_sign": {"agree": 2, "disagree": 0}, "on_each_pair's_order": {"agree": 1, "disagree": 0}}, "PBEsol against r²SCAN": {"on_each_member's_sign": {"agree": 2, "disagree": 0}, "on_each_pair's_order": {"agree": 1, "disagree": 0}, "mean_difference": -0.09, "mean_absolute_difference_as_percent_of_the_mean_size": 11.5, "mean_absolute_difference_in_changes_between_members_as_percent_of_their_mean_size": 63.6}, "RPBE against r²SCAN": {"on_each_member's_sign": {"agree": 2, "disagree": 0}, "on_each_pair's_order": {"agree": 1, "disagree": 0}, "mean_difference": -0.25, "mean_absolute_difference_as_percent_of_the_mean_size": 13.7, "mean_absolute_difference_in_changes_between_members_as_percent_of_their_mean_size": 15.2}}}, {"quantity": "segregation energy of the lowest state, in eV (negative where it's bound)", "methods_and_checks": ["r²SCAN forms and saddles in the DFT code, from a learned potential's search, with the other methods as single points on those structures, scaled to their own lattices. They're at 0 K, with one defect in a small periodic cell. Each activation energy counts from the lowest state in its own cell, so a boundary that binds the mover can have a higher one than the crystal and still carry more. H, B, C, N and O were made to travel only as interstitials. This sort missed its lab check, of activation energies in metals. Differences between guests in one metal were off by 0.41 eV, or 148% of their measured size. Differences between metals' self-diffusion were off by 0.50 eV, or 54% of their measured size. Most guests' measurements are of the triple product, which includes segregation, and were compared with the route's top over the guest in the perfect crystal. The median of three of our higher-energy boundaries stood for a polycrystal. Each was taken in its easiest direction, though a real polycrystal needs the harder ones too."], "members": [{"member": "Cu (fcc)", "r²SCAN": 0.02, "PBEsol": 0.01, "RPBE": 0.02}, {"member": "Mo (bcc)", "r²SCAN": -1.38, "PBEsol": -1.17, "RPBE": -1.26}], "agreement": {"margin": 0.05, "all methods": {"on_each_member's_sign": {"agree": 1, "disagree": 0, "too_close_to_tell": 1}, "on_each_pair's_order": {"agree": 1, "disagree": 0}}, "PBEsol against r²SCAN": {"on_each_member's_sign": {"agree": 1, "disagree": 0, "too_close_to_tell": 1}, "on_each_pair's_order": {"agree": 1, "disagree": 0}, "mean_difference": 0.1, "mean_absolute_difference_as_percent_of_the_mean_size": 15.7, "mean_absolute_difference_in_changes_between_members_as_percent_of_their_mean_size": 15.7}, "RPBE against r²SCAN": {"on_each_member's_sign": {"agree": 1, "disagree": 0, "too_close_to_tell": 1}, "on_each_pair's_order": {"agree": 1, "disagree": 0}, "mean_difference": 0.06, "mean_absolute_difference_as_percent_of_the_mean_size": 8.6, "mean_absolute_difference_in_changes_between_members_as_percent_of_their_mean_size": 8.6}}}, {"quantity": "activation energy in the easiest direction less the perfect crystal's, in eV", "methods_and_checks": ["r²SCAN forms and saddles in the DFT code, from a learned potential's search, with the other methods as single points on those structures, scaled to their own lattices. They're at 0 K, with one defect in a small periodic cell. Each activation energy counts from the lowest state in its own cell, so a boundary that binds the mover can have a higher one than the crystal and still carry more. H, B, C, N and O were made to travel only as interstitials. This sort missed its lab check, of activation energies in metals. Differences between guests in one metal were off by 0.41 eV, or 148% of their measured size. Differences between metals' self-diffusion were off by 0.50 eV, or 54% of their measured size. Most guests' measurements are of the triple product, which includes segregation, and were compared with the route's top over the guest in the perfect crystal. The median of three of our higher-energy boundaries stood for a polycrystal. Each was taken in its easiest direction, though a real polycrystal needs the harder ones too."], "members": [{"member": "Cu (fcc)", "r²SCAN": -0.05, "PBEsol": -0.04, "RPBE": -0.05}, {"member": "Mo (bcc)", "r²SCAN": -1.93, "PBEsol": -2.09, "RPBE": -1.8}], "agreement": {"margin": 0.05, "all methods": {"on_each_member's_sign": {"agree": 1, "disagree": 0, "too_close_to_tell": 1}, "on_each_pair's_order": {"agree": 1, "disagree": 0}}, "PBEsol against r²SCAN": {"on_each_member's_sign": {"agree": 1, "disagree": 0, "too_close_to_tell": 1}, "on_each_pair's_order": {"agree": 1, "disagree": 0}, "mean_difference": -0.075, "mean_absolute_difference_as_percent_of_the_mean_size": 8.6, "mean_absolute_difference_in_changes_between_members_as_percent_of_their_mean_size": 9.0}, "RPBE against r²SCAN": {"on_each_member's_sign": {"agree": 1, "disagree": 0, "too_close_to_tell": 1}, "on_each_pair's_order": {"agree": 1, "disagree": 0}, "mean_difference": 0.065, "mean_absolute_difference_as_percent_of_the_mean_size": 6.6, "mean_absolute_difference_in_changes_between_members_as_percent_of_their_mean_size": 6.9}}}, {"quantity": "activation energy of that mover's dilute flux in the easiest direction less the perfect crystal's, in eV (with the segregation energy counted)", "methods_and_checks": ["r²SCAN forms and saddles in the DFT code, from a learned potential's search, with the other methods as single points on those structures, scaled to their own lattices. They're at 0 K, with one defect in a small periodic cell. Each activation energy counts from the lowest state in its own cell, so a boundary that binds the mover can have a higher one than the crystal and still carry more. H, B, C, N and O were made to travel only as interstitials. This sort missed its lab check, of activation energies in metals. Differences between guests in one metal were off by 0.41 eV, or 148% of their measured size. Differences between metals' self-diffusion were off by 0.50 eV, or 54% of their measured size. Most guests' measurements are of the triple product, which includes segregation, and were compared with the route's top over the guest in the perfect crystal. The median of three of our higher-energy boundaries stood for a polycrystal. Each was taken in its easiest direction, though a real polycrystal needs the harder ones too."], "members": [{"member": "Cu (fcc)"}, {"member": "Mo (bcc)", "r²SCAN": -3.31, "PBEsol": -3.26, "RPBE": -3.06}]}]}